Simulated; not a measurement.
{"formula": "HgV2O2F8", "space_group": "P-1", "property": "Bader charges", "method": {"name": "r²SCAN+rVV10, with Bader's analysis of the density", "program": "our DFT code", "known_error": "In our tests on over 100 crystals, our DFT code's and VASP's mean charges of an element differed by 0.01 e in the median, and by about 0.3 e at most, in perchlorates, where our DFT code's match a calculation with all the electrons."}, "notes": ["Sites are numbered by element in the order of the structure's list, and are given only where an element's atoms differ by 0.05 e or more.", "A Bader charge is not an oxidation state: in a salt it's usually smaller, and in an alloy it also counts how the atoms share the space.", "Our own script averages the atoms' charges, and gives any maximum of the density on a bond between two like atoms of a non-metal or metalloid to those atoms.", "The values leave out spin–orbit coupling.", "The remaining notes are on the crystal's structure and ground state.", "In our tests on thirteen oxides of pentavalent V, the gap in r²SCAN was from 13% narrower than the measured one to 30% wider, and more often wider."], "caution": "The crystal's structure or ground state is in some doubt; see the notes after the results.", "structure": {"cell": {"a": 4.799, "b": 5.262, "c": 7.022, "alpha": 73.91, "beta": 73.34, "gamma": 87.93}, "sites": [["Hg", "1a", 0, 0, 0], ["V", "2i", 0.3522, 0.3468, 0.2581], ["O", "2i", 0.3918, 0.2758, 0.478], ["F", "2i", 0.0298, 0.1574, 0.2873], ["F", "2i", 0.1484, 0.6407, 0.2493], ["F", "2i", 0.3199, 0.4443, 0.9093], ["F", "2i", 0.4493, 0.9237, 0.8419]], "relaxed_in": "r²SCAN+rVV10", "starting_structure": "a guess, made by putting other elements into another crystal's structure, and relaxing or resizing it with learned potentials"}, "values": {"mean_charges_e": {"Hg": 1.47, "V": 2.43, "O": -0.61, "F": -0.64}, "charges_of_unlike_sites_e": {"F1": -0.61, "F2": -0.62, "F3": -0.68, "F4": -0.64}, "mean_basin_volumes_Å3": {"Hg": 16.6, "V": 6.4, "O": 15.7, "F": 12.8}}, "ground_state": {"method": "r²SCAN+rVV10", "program": "our DFT code", "energy_above_hull_meV_per_atom": 0, "magnetic_order": "none"}, "notes_on_the_results": {"notes": ["The remaining notes are on the crystal's structure and ground state.", "The crystal's relaxation moved far from the starting structure."]}, "run_times": {"this_property": ["Our DFT code, r²SCAN+rVV10 single point with Bader charges (13 atoms, 240 k-points): 13 s on 16 vCPUs (Intel Xeon)."]}}